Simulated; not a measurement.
{"film": "amorphous In–Ga–Zn oxide (In:Ga:Zn = 5:1:6)", "defect": "an added N₂ molecule", "series": "N₂ molecules in amorphous In–Ga–Zn oxide (In:Ga:Zn = 5:1:6), from site to site", "method": "Plane-wave PAW DFT in our DFT code, at the one k-point (¼, ¼, ¼) and at the film's own fixed lattice. r²SCAN found the structures, with the middle of a smooth cutoff at 330 eV in the searches and then at 540 eV. HSE06, DD-PBE0 and HISS are single points at those structures, at 510 eV. DD-PBE0 has 1/ε∞ = 0.256 of exact exchange, by the film's calculated ε∞, and HISS is a double range-separated hybrid. An even number of electrons was relaxed without spin, and then tested for a lower magnetic state in r²SCAN, but not in the hybrids. \"HSE06, relaxed\" is no single point, but has each structure converged again in HSE06. At each charge DFT relaxed starting structures about the site. Where a first round of those gave a form of the wanted sort, with an even number of electrons, a learned potential proposed more. The lowest form of that sort was taken, which needn't be the lowest in the cell. Where hops were searched, it then settled, step by step, into any lower minimum that it reaches with its charge kept, either over less than 0.2 eV or, if that minimum is no hop away, by a way no higher than its lowest hop. The film wasn't annealed about it. Only whole, neutral N₂ was searched. The first starts lay within about 3.5 Å of the chosen O, and were followed wherever they relaxed to. No dispersion correction was added, which would lower a molecule's energy in the film. Its turning and rattling are treated as harmonic vibrations, which is crude in a wide void. A formation energy counts from the free molecule at rest. The edges are from a 2×2×2 mesh through Γ. Electrons that spread over more than a quarter of the atoms are the band's, and give no value. Atoms' charges and spins, lengths and harmonic wavenumbers are r²SCAN's, the last with all but the defect's own atoms held. A free energy adds the ideal gases, those atoms' modes and an O₂'s spin states, less the chosen O's three modes for each O of the film that those atoms include or replace, and no other change in the film's vibrations or edges. To see whether the glass itself had relaxed, each of r²SCAN's forms was undone and relaxed, which can miss a gain. A form one hop away wasn't, and may include one. It's the end of a hop that was recorded, and others may end lower. In, Ga and Zn count as bonded to O, F or N within 2.65, 2.35 and 2.5 Å, and to Cl within 0.35 more. Two anions are bonded within 2.1 Å, or 2.3 with Cl. A metal's count of O leaves out an added O₂. Its bond to O is broken or made if it passes that length by 0.15 Å on both sides. Coordinates are in Å from the middle of the defect's anions, or from the O that has most of a lone hole, as are a form's distances to the chosen site and to other forms. The film's change leaves out any atom that is added or taken out, with its bonds.", "film's_making": "The film is modelled by 7 cubic, periodic and stoichiometric cells of 162 atoms, with no surface and no hydrogen of their own. A learned potential cooled each from a melt, at 10 K/ps from 1,900 to 700 K, at no pressure. 1 more of this film's cells was dropped for beginning to crystallise. r²SCAN relaxed the cells to zero pressure, though a cube keeps a shear stress of about 1 GPa, and aged them: it put a vacancy (neutral, and +2) or a proton at each O, or a hydride beside each metal atom, relaxed, undid that and relaxed again, and kept any form that was over 0.04 eV lower with no O–O or metal–metal bond. A wider search can still find lower ones. A sputtered or ALD film isn't made so, and its structure may differ.", "known_errors": "At 30 sites of ten such defects in three compositions, r²SCAN's search was repeated with up to twice the starts and other random shakes. Of their 55 forms, 51 kept their energy within 0.05 eV. The other four differed by 0.3 to 0.5 eV (20 to 35% of r²SCAN's mean gap), two each way, so a search can miss a lower form. In cells four times as large, relaxed again in r²SCAN at the lower cutoff and with no new search, 55 formation energies moved by 0.13 eV, and 39 levels by 0.12 (root mean squares; both about 9% of that gap). Those of charged added O, of two holes and of two trapped electrons moved by up to 0.5. At the same structures, 16 r²SCAN levels differed in VASP by 0.04 eV, and 47 formation energies by 0.08 (root mean squares; 3 and 6% of that gap).", "lab_check": "No energy or level of this defect in an amorphous film was compared with a measurement, so those and their trends with composition are unchecked.", "cell": {"atoms": "In30 Ga6 Zn36 O90", "side_Å": 12.78, "film's_density_g/cm³": 6.14}, "site": "cell 3, site 86, an O that was chosen beside its cell's widest void", "cell's_gap_eV": {"r²SCAN": 0.97, "HSE06": 2.08, "DD-PBE0": 2.82, "HISS": 2.95, "HSE06, relaxed": 2.13}, "charges": [{"charge": "0", "starting_structures": "27", "it_is": "an N₂ molecule", "bonds": ["N–N at 1.100 Å"], "its_anions": [{"atom": "N", "its_metals_(and_how_many_O_each_has)": "Zn at 2.42 Å (4 O)", "Bader_charge_e": -0.08}, {"atom": "N", "its_metals_(and_how_many_O_each_has)": "Zn at 2.31 Å (3 O)", "Bader_charge_e": -0.07}], "from_the_chosen_site_Å": 4.82, "film's_change": {"furthest_move": "Zn by 0.90 Å", "move_over_0.5_Å": "1 Zn and 2 O", "bonds_broken": "1 In–O and 2 Zn–O", "bonds_made": "1 In–O and 2 Zn–O"}, "atoms_within_3.5_Å_xyz": "N 0.09 -0.51 -0.18; N -0.09 0.51 0.18; Zn -1.69 -2.00 0.53; Zn 0.31 1.96 1.92; O 0.94 -0.04 -2.61; O -2.21 -1.21 -1.29; Zn 2.81 0.41 0.02; Zn -0.62 -1.16 -2.56; O -2.45 1.52 0.18; O 1.99 1.88 0.94; O -0.02 -2.52 1.56; Zn 0.04 1.69 -2.44; O -0.68 0.62 2.89; O 2.69 -1.63 -0.03; Zn 0.01 -1.20 3.12; O -0.07 3.17 -1.21; Ga 1.65 -2.96 0.83", "its_own_atoms'_wavenumbers_cm⁻¹": [2309, 330, 250, 219, 182, 139], "formation_energy_eV": {"r²SCAN": 1.2, "HSE06": 1.61, "DD-PBE0": 1.59, "HISS": 1.42, "HSE06, relaxed": 1.62}, "to_add_for_a_free_energy_eV": {"against": "1 bar of N₂"}}], "note_on_the_runs": "A run of rough relaxations has up to four, with the time of all and the steps of the longest.", "run_times": ["rough r²SCAN relaxations of a search, in our DFT code, 8 runs (162 to 164 atoms): 145 to 689 s each on 4 vCPUs (AMD EPYC, Intel Xeon).", "relaxations with a learned potential, and not DFT (164 atoms): 8 s on one shared H100.", "r²SCAN relaxation and single point, in our DFT code, 2 runs (162 to 164 atoms): 331 to 347 s each on 8 vCPUs (Intel Xeon).", "single points in HSE06, DD-PBE0, HISS, with the search for lower states, in our DFT code (164 atoms): 56 s on one H100.", "HSE06 relaxation and single point, in our DFT code (164 atoms): 34 s on one H100.", "r²SCAN force constants by finite differences, in our DFT code, 2 runs (162 to 164 atoms): 239 to 425 s each on 8 vCPUs (AMD EPYC).", "the molecule N₂ in each method, with its modes, in our DFT code (2 atoms): 102 s on 8 vCPUs (AMD EPYC).", "rough r²SCAN relaxations of a search, in our DFT code (162 atoms): 49 s on 8 vCPUs (AMD EPYC).", "r²SCAN relaxation and single point, in our DFT code (162 atoms): 16 s on one H200.", "single points in HSE06, DD-PBE0, HISS, with the search for lower states, in our DFT code (162 atoms): 36 s on one H200.", "HSE06 relaxation and single point, in our DFT code (162 atoms): 24 s on one H200.", "single points in r²SCAN, HSE06, DD-PBE0, HISS, with the search for lower states, in our DFT code (162 atoms): 139 s on one H200.", "single points in HSE06, with the search for lower states, in our DFT code (162 atoms): 37 s on one H200."]}